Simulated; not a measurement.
{"series": "A film of ZrO₂, 8 cation planes thick, at the polar bulk's lattice, between RuAl(110) electrodes", "what_changes": "the film's phase, on a face of the fluorite's cube", "about": "These values are gathered from the members' own records, and the series may have further members that aren't given here. A pair of members is compared in the methods that have both. The methods disagree on it if two put it in opposite orders, each by more than any stated margin, and it's otherwise too close to tell if one is within that margin. Signs are counted likewise. A percentage is null where the mean size is within the margin. Agreement between methods doesn't show that they're right.", "quantities": [{"quantity": "the mean of the two faces' electron barriers, with HSE06's band edges, in eV", "methods_and_checks": ["Each is a shorted, periodic stack at 0 K, relaxed in r²SCAN+rVV10 in VASP from one domain, with interfaces that the learned potential PET-MAD proposed. The other methods are single points on that structure. The electrodes are strained onto the film, by amounts and in cells that can differ between members. An alloy is one ordered arrangement. A stack with an electrode of pure Fe, Co or Ni has collinear spin, and any other has no spin, even if it's magnetic. A barrier is the distance from the Fermi level to the film's band edge, extrapolated to its outermost cations along the straight line of the electrostatic potential at its middle's atoms, whose slope is the field. In a polar (001) fluorite that line is fitted with a tail from each face, which falls to 31% a plane, so its field is the one that the middle would have without the faces' distortions. The values with HSE06's edges are r²SCAN+rVV10's, moved by HSE06's shift of the edge in the film's bulk, so for one bulk their changes are r²SCAN+rVV10's own. These ideal interfaces miss our marks against measured ones, which are rough, oxidised and full of defects. Our 52 barriers with HSE06's edges are a mean of 0.6 eV (28%) off, counting three that we couldn't calculate as wholly wrong, and their changes between electrodes 0.47 eV (94%), with 71% of signs right. In GaN the Fermi level always came out too near the valence band, by up to 1.2 eV. In our own tests, HSE06 in the whole stack differed from its edges alone by a mean of 0.15 eV, and by up to 0.7 (25%). An electrode twice as thick moved two stacks' barriers by up to 0.07 eV (3%), and Quantum ESPRESSO matched VASP's PBEsol barriers to a mean of 0.01 eV (under 1%). Faces of nearly the same energy can have very different barriers, and the search can miss a lower one. Between HfO₂, Hf₀.₅Zr₀.₅O₂ and ZrO₂ on one electrode, beyond the usual shift between those films, 30% of the barriers differed by over 0.25 eV (14% of their mean), and the worst by 2.5 eV, which can reverse the change on switching. So such a difference may come from the face that was found, and not from the film or electrode."], "members": [{"member": "monoclinic (P2₁/c)", "HSE06's edges on r²SCAN+rVV10's line-up": 1.49}, {"member": "polar (Pca2₁)", "HSE06's edges on r²SCAN+rVV10's line-up": 2.13}, {"member": "tetragonal (P4₂/nmc)", "HSE06's edges on r²SCAN+rVV10's line-up": 1.56}]}, {"quantity": "the mean of the two faces' electron barriers, in eV", "methods_and_checks": ["Each is a shorted, periodic stack at 0 K, relaxed in r²SCAN+rVV10 in VASP from one domain, with interfaces that the learned potential PET-MAD proposed. The other methods are single points on that structure. The electrodes are strained onto the film, by amounts and in cells that can differ between members. An alloy is one ordered arrangement. A stack with an electrode of pure Fe, Co or Ni has collinear spin, and any other has no spin, even if it's magnetic. A barrier is the distance from the Fermi level to the film's band edge, extrapolated to its outermost cations along the straight line of the electrostatic potential at its middle's atoms, whose slope is the field. In a polar (001) fluorite that line is fitted with a tail from each face, which falls to 31% a plane, so its field is the one that the middle would have without the faces' distortions. These ideal interfaces miss our marks against measured ones, which are rough, oxidised and full of defects. Our 52 barriers with HSE06's edges are a mean of 0.6 eV (28%) off, counting three that we couldn't calculate as wholly wrong, and their changes between electrodes 0.47 eV (94%), with 71% of signs right. In GaN the Fermi level always came out too near the valence band, by up to 1.2 eV. In our own tests, HSE06 in the whole stack differed from its edges alone by a mean of 0.15 eV, and by up to 0.7 (25%). An electrode twice as thick moved two stacks' barriers by up to 0.07 eV (3%), and Quantum ESPRESSO matched VASP's PBEsol barriers to a mean of 0.01 eV (under 1%). Faces of nearly the same energy can have very different barriers, and the search can miss a lower one. Between HfO₂, Hf₀.₅Zr₀.₅O₂ and ZrO₂ on one electrode, beyond the usual shift between those films, 30% of the barriers differed by over 0.25 eV (14% of their mean), and the worst by 2.5 eV, which can reverse the change on switching. So such a difference may come from the face that was found, and not from the film or electrode."], "members": [{"member": "monoclinic (P2₁/c)", "r²SCAN+rVV10": 1.1, "PBEsol": 0.89, "LDA": 0.84, "RPBE": 0.97, "TASK": 1.44}, {"member": "polar (Pca2₁)", "r²SCAN+rVV10": 1.72, "PBEsol": 1.46, "LDA": 1.41, "RPBE": 1.51, "TASK": 2.05}, {"member": "tetragonal (P4₂/nmc)", "r²SCAN+rVV10": 1.14, "PBEsol": 0.91, "LDA": 0.85, "RPBE": 0.96, "TASK": 1.41}], "agreement": {"margin": 0.05, "all methods": {"on_each_member's_sign": {"agree": 3, "disagree": 0}, "on_each_pair's_order": {"agree": 2, "disagree": 0, "too_close_to_tell": 1}}, "PBEsol against r²SCAN+rVV10": {"on_each_member's_sign": {"agree": 3, "disagree": 0}, "on_each_pair's_order": {"agree": 2, "disagree": 0, "too_close_to_tell": 1}, "mean_difference": -0.233, "mean_absolute_difference_as_percent_of_the_mean_size": 17.7, "mean_absolute_difference_in_changes_between_members_as_percent_of_their_mean_size": 8.1}, "LDA against r²SCAN+rVV10": {"on_each_member's_sign": {"agree": 3, "disagree": 0}, "on_each_pair's_order": {"agree": 2, "disagree": 0, "too_close_to_tell": 1}, "mean_difference": -0.287, "mean_absolute_difference_as_percent_of_the_mean_size": 21.7, "mean_absolute_difference_in_changes_between_members_as_percent_of_their_mean_size": 8.1}, "RPBE against r²SCAN+rVV10": {"on_each_member's_sign": {"agree": 3, "disagree": 0}, "on_each_pair's_order": {"agree": 2, "disagree": 0, "too_close_to_tell": 1}, "mean_difference": -0.173, "mean_absolute_difference_as_percent_of_the_mean_size": 13.1, "mean_absolute_difference_in_changes_between_members_as_percent_of_their_mean_size": 12.9}, "TASK against r²SCAN+rVV10": {"on_each_member's_sign": {"agree": 3, "disagree": 0}, "on_each_pair's_order": {"agree": 2, "disagree": 0, "too_close_to_tell": 1}, "mean_difference": 0.313, "mean_absolute_difference_as_percent_of_the_mean_size": 23.7, "mean_absolute_difference_in_changes_between_members_as_percent_of_their_mean_size": 11.3}}}, {"quantity": "the energy over the polar capacitor's, in meV per formula unit", "methods_and_checks": ["Each is a shorted, periodic stack at 0 K, relaxed in r²SCAN+rVV10 in VASP from one domain, with interfaces that the learned potential PET-MAD proposed. The other methods are single points on that structure. The electrodes are strained onto the film, by amounts and in cells that can differ between members. An alloy is one ordered arrangement. A stack with an electrode of pure Fe, Co or Ni has collinear spin, and any other has no spin, even if it's magnetic. These energies have no measured values to be checked against. Faces of nearly the same energy can have very different barriers, and the search can miss a lower one. Between HfO₂, Hf₀.₅Zr₀.₅O₂ and ZrO₂ on one electrode, beyond the usual shift between those films, 30% of the barriers differed by over 0.25 eV (14% of their mean), and the worst by 2.5 eV, which can reverse the change on switching. So such a difference may come from the face that was found, and not from the film or electrode."], "members": [{"member": "monoclinic (P2₁/c)", "r²SCAN+rVV10": -31.4, "PBEsol": -44.8, "LDA": -33.47, "RPBE": -84.79}, {"member": "tetragonal (P4₂/nmc)", "r²SCAN+rVV10": 23.46, "PBEsol": 29.17, "LDA": 18.64, "RPBE": 45.54}], "agreement": {"margin": 3.0, "all methods": {"on_each_member's_sign": {"agree": 2, "disagree": 0}, "on_each_pair's_order": {"agree": 1, "disagree": 0}}, "PBEsol against r²SCAN+rVV10": {"on_each_member's_sign": {"agree": 2, "disagree": 0}, "on_each_pair's_order": {"agree": 1, "disagree": 0}, "mean_difference": -3.84, "mean_absolute_difference_as_percent_of_the_mean_size": 34.8, "mean_absolute_difference_in_changes_between_members_as_percent_of_their_mean_size": 34.8}, "LDA against r²SCAN+rVV10": {"on_each_member's_sign": {"agree": 2, "disagree": 0}, "on_each_pair's_order": {"agree": 1, "disagree": 0}, "mean_difference": -3.45, "mean_absolute_difference_as_percent_of_the_mean_size": 12.6, "mean_absolute_difference_in_changes_between_members_as_percent_of_their_mean_size": 5.0}, "RPBE against r²SCAN+rVV10": {"on_each_member's_sign": {"agree": 2, "disagree": 0}, "on_each_pair's_order": {"agree": 1, "disagree": 0}, "mean_difference": -15.7, "mean_absolute_difference_as_percent_of_the_mean_size": 137.6, "mean_absolute_difference_in_changes_between_members_as_percent_of_their_mean_size": 137.6}}}]}